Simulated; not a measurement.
{"formula": "Li2P3", "space_group": "C2/m", "property": "effective masses", "method": {"name": "r²SCAN without spin–orbit coupling or phonons, as the bare bands' conductivity masses, averaged over each edge's carriers at 300 K", "program": "The DFT code and BoltzTraP2 26.3.1", "known_error": "In our tests against HSE06 with spin–orbit coupling, r²SCAN's mean masses were 8% off for the electrons of 12 semiconductors and 13% off for the holes of nine, which were mostly too light."}, "notes": ["A carrier's mass is the harmonic mean over directions.", "The distance to the next band is the least at one k-point, among the states within 0.1 eV of the edge.", "Coordinates of k are in the reciprocal axes of the conventional cell."], "structure": {"cell": {"a": 5.937, "b": 14.093, "c": 4.523, "beta": 113.98}, "sites": [["Li", "4g", 0, 0.0922, 0], ["Li", "4h", 0, 0.2579, 0.5], ["P", "4i", 0.315, 0, 0.5091], ["P", "8j", 0.1761, 0.3712, 0.2125]], "relaxed_in": "r²SCAN", "starting_structure": "a guess, made by putting other elements into another crystal's structure, and relaxing or resizing it with learned potentials"}, "values": {"electron_mass_mₑ": 0.36, "electron_masses_by_direction_mₑ": {"along b": 0.24, "at 7° from [10−1]": 0.34, "at 10° from [101]": 0.72}, "electron_density_of_states_mass_mₑ": 0.6, "effective_density_of_conduction_states_at_300_K_per_cm3": 1.2e+19, "conduction_bottom_at": "near k = (0.16, 0, −0.38)", "distance_to_the_next_conduction_band_eV": 0.87, "hole_mass_mₑ": 1.3, "hole_masses_by_direction_mₑ": {"along [10−1]": 0.82, "along b": 1.3, "at 15° from [101]": 2.6}, "hole_density_of_states_mass_mₑ": 3.0, "effective_density_of_valence_states_at_300_K_per_cm3": 1.3e+20, "valence_top_at": "near k = (0.1, 0.25, −0.46)", "distance_to_the_next_valence_band_eV": 0.83}, "ground_state": {"method": "r²SCAN", "program": "dft", "energy_above_hull_meV_per_atom": 8, "magnetic_order": "none"}, "notes_on_the_results": {"notes": ["The remaining notes are on the crystal's structure and ground state.", "At its size, the gap in r²SCAN is typically 20 to 40% too narrow, by our tests, and can be under half the real one."]}, "run_times": {"this_property": ["r²SCAN single point with band energies, 2 runs (10 atoms, 63 k-points): 5 s (bands at 2 k-points) and 12 s (bands at 89 k-points) on 4 vCPUs (Intel Xeon).", "r²SCAN single point with band energies, 4 runs (10 atoms, 63 k-points): from 4 s (bands at 320 k-points) to 6 s (bands at 256 k-points) on 16 vCPUs (AMD EPYC), summing to 21 s.", "BoltzTraP2, band interpolation and Boltzmann transport (10 atoms, 4 bands, 583 irreducible k-points): 9 s on 4 vCPUs (AMD EPYC).", "Together these used 7.3 vCPU-minutes."]}}